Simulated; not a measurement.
{"formula": "BaHfSe3", "space_group": "P6_3/mmc", "property": "band gap", "method": {"name": "HSE06, without phonons or spin–orbit coupling, but for the values that name the coupling", "program": "dft", "known_error": "In our tests on 27 semiconductors to which it gave under 1 eV, HSE06 missed the measured gap by 0.2 eV on average."}, "notes": ["The change that spin–orbit coupling makes to the gap is from HSE06 made self-consistent with it."], "caution": "Some of these results are doubtful; see the notes after them.", "values": {"band_gap_eV": 0.19, "gap_type": "direct", "valence_top_at": "Γ", "conduction_bottom_at": "Γ", "least_direct_gap_eV": 0.19, "band_gap_with_spin_orbit_eV": 0.19, "least_direct_gap_with_spin_orbit_eV": 0.19}, "structure": {"cell": {"a": 7.155, "c": 6.322}, "sites": [["Ba", "2c", "1/3", "2/3", 0.25], ["Hf", "2a", 0, 0, 0], ["Se", "6h", 0.8279, 0.6558, 0.25]], "relaxed_in": "r²SCAN+rVV10", "starting_structure": "a guess, made by putting other elements into another crystal's structure, and relaxing or resizing it with learned potentials"}, "ground_state": {"method": "r²SCAN+rVV10", "program": "dft", "energy_above_hull_meV_per_atom": 61, "band_gap_eV": 0.0, "band_gap_with_spin_orbit_eV": 0.0, "magnetic_order": "none"}, "notes_on_the_results": {"notes": ["In so narrow a gap the coupling may have inverted the bands, which this calculation doesn't check.", "The remaining notes are on the crystal's structure and ground state.", "The crystal lies 61 meV per atom above another structure of this formula, one from our own calculations in space group Pnma.", "The ground state's bands, in r²SCAN+rVV10, touch or overlap only slightly, and that functional can close a real gap."]}, "run_times": {"this_property": ["HSE06 single point with band energies, 6 runs (10 atoms): from 33 s (80 k-points, bands at 5 k-points) to 66 s (36 k-points, bands at 3 k-points) on 16 vCPUs, summing to 4.9 min.", "HSE06+SOC single point (10 atoms, 36 k-points): 3.0 min on 16 vCPUs (Intel Xeon).", "HSE06+SOC single point with band energies, 2 runs (10 atoms, 36 k-points, bands at 3 k-points): 2.5 to 3.9 min each on 32 vCPUs (Intel Xeon).", "Together these used 5.5 vCPU-hours."]}}